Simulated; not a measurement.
{"material": "Pm-3m TiRu(110) on R3m GeTe(11-20)", "family": "metals on semiconductors and insulators", "design": {"substrate": "GeTe", "film": "TiRu", "fit": 1}, "method": "One abrupt interface between two stoichiometric slabs in vacuum, at 0 K, with the film strained to the substrate. Indices are on the axes of each space group's standard setting. Each crystal was relaxed beforehand in r²SCAN+rVV10 in VASP. The learned potential PET-MAD ranked its faces and endings, and with D3 chose the arrangement, and but for magnetic metals and some other magnets set the film's thinning and inner displacements and each slab's far face, which DFT holds as they are. r²SCAN+rVV10 in our DFT code (PAW, 480 eV, dipole correction) relaxed up to 6 Å on each side of the interface, and the same atoms of each slab alone, for up to three pairs of endings. The values are those of the pair with the highest work of separation less the cost of its two cuts, which is the potential's less what the bare slabs gain in DFT. Band edges are those of the unstrained bulk crystals in HSE06, plus any spin–orbit shift, lined up by the atoms' potentials in each slab's middle, and followed to the interface along any field there. The spin–orbit shifts of GeTe are HSE06's own, on that build. They're how far the whole zone's edges move, against the mean potential, when the coupling is turned on.", "check_against_measurements": {"summary": "The barriers were compared with published measurements on 249 pairs, whatever face was measured and with a pair's two barriers related by its measured gap, and were 0.45 eV off for electrons and 0.53 for holes (root mean square), with the largest misses on wide gaps. Their differences between two substrates under one metal beat predicting none, though for electrons only narrowly without the gaps of over 5 eV, but those between two metals on one substrate didn't: they were 0.44 eV off against 0.38, though 70% of those measured at 0.2 eV or more had the right sign. The works were compared with those of 62 pairs, mostly from liquid drops on ceramics or glass and then raised by 28% (the median by which the solid metals' calculated surface energies exceed their liquids' measured surface tensions), and were 0.76 J/m² too high on average, most of all on nitrides, SiC and diamond, and their differences were worse than predicting none (1.04 against 0.54 J/m²). The dipole is unchecked. Where two metals' barriers were calculated to differ by 0.65 eV or more, the measured difference was typically a third of that, so a ranking of metals is the calculation's, and may not hold in real contacts. The 25 electron barriers that were calculated at 0.6 eV or less, with 1.5 eV or more for holes, were 0.5 eV too low on average. About a fifth of the library was added after this comparison: most of its magnets, ordered alloys and semimetals, every crystal of over 24 atoms, and those with Pr, Nd or a noble gas. Eleven electron barriers with those metals, seven of them Cr's, were then 0.77 eV off, or 0.43 without Cr on BN, which was 2.2 eV too low. Three more were stopped unfinished.", "properties": {"electron barrier": {"bar": "missed, with an error in a change of substrate of 0.63 eV, against a bar of 0.40 and 1.31 for predicting no change", "least_change_taken_as_resolved": "0.65 eV"}, "hole barrier": {"bar": "missed, with an error in a change of substrate of 0.80 eV, against a bar of 0.40 and 1.71 for predicting no change", "least_change_taken_as_resolved": "0.8 eV"}}, "failed": {"a barrier's change between two metals on one substrate": "an error of 0.44 eV, against a bar of 0.40 and 0.38 for predicting no change", "work of separation": "an error in a change of 1.04 J/m², against a bar of 0.45 and 0.54 for predicting no change"}}, "known_limit": "Against measurements of liquid metals on crystals with a gap, this method's works of separation did worse than predicting no change. They are those of ideal, clean faces, and can be many times the measured ones, above all on diamond, SiC and nitrides. Our DFT code often warns that a k-mesh, which is shifted off Γ, lacks the crystal's symmetry. For 107 bulk crystals with that warning, the HSE06 gaps were within 0.1 eV of VASP's. Its effect on the slabs is untested.", "warnings": ["Nothing tests how far the two crystals would react in time, or whether this interface could be grown. Other faces, endings or oxygen contents can give very different values."], "caution": "Some of these results are doubtful; see the notes after them.", "substrate": {"formula": "GeTe", "space_group": "R3m", "lattice_lengths_A": [4.177, 4.177, 10.751], "face": "(11-20)", "cells_in_the_ending": 1, "outer_planes_before_relaxing": "GeTe, GeTe at 2.1 Å", "on_the_relaxed_bare_face": "each element's outermost atom lies at a depth of 0.0 Å for Te and 0.2 Å for Ge", "hse06_gap_eV": 0.6, "r2scan_rvv10_gap_without_spin_orbit_coupling_eV": 0.55, "spin_orbit_coupling_included": true, "bare_ionisation_energy_eV": 4.68, "bare_electron_affinity_eV": 4.08}, "film": {"formula": "TiRu", "space_group": "Pm-3m", "lattice_lengths_A": [3.064, 3.064, 3.064], "face": "(110)", "cells_in_the_ending": 1, "outer_planes_before_relaxing": "TiRu, TiRu at 2.2 Å", "on_the_relaxed_bare_face": "each element's outermost atom lies at a depth of 0.0 Å for Ti and 0.2 Å for Ru", "note": "The lattice lengths are the unstrained crystal's, and the bare levels the strained film's.", "bare_work_function_eV": 4.68}, "fit": "2 cells of TiRu(110) on 1 of GeTe(11-20), with [1-10] along [1-10-1], in 25.9 Å² and 46 atoms; the film is strained by +1.3% and −3.6% in the plane and +0.8% along its normal", "values": {"electron_barrier_eV": 0.43, "hole_barrier_eV": 0.17, "work_of_separation_J_per_m2": 2.47, "shortest_distance_across_A": 2.51, "interface_dipole_eV": 0.17}, "standard_errors": {}, "definitions": {"electron_barrier_eV": "The substrate's conduction edge less the Fermi level.", "hole_barrier_eV": "The Fermi level less the substrate's valence edge.", "work_of_separation_J_per_m2": "The energy to part the interface into two relaxed slabs, with the film still strained.", "shortest_distance_across_A": "The shortest distance between an atom of the substrate and one of the film.", "interface_dipole_eV": "How far joining raises the film's levels against the substrate's, from where a common vacuum level puts them."}, "search": ["the learned potential PET-MAD, with D3's dispersion, relaxed 32 placings, and has a work of separation of 2.68 J/m² for this one", "GeTe ends, before relaxing and in one cell of its face, in GeTe, GeTe at 2.1 Å", "TiRu ends, before relaxing and in one cell of its face, in TiRu, TiRu at 2.2 Å"], "other_endings": [], "bonding": "shortest distance across 2.51 Å (Ru–Ge, the film's atom first); contacts within 1.17 times their covalent radii and 0.7 Å of both atoms' shortest: Ru–Ge 7.7 per nm² at 2.51–2.52 Å, Ru–Te 7.7 per nm² at 2.68–2.69 Å, Ti–Te 7.7 per nm² at 2.81–3.18 Å, Ti–Ge 7.7 per nm² at 2.91–2.95 Å", "structure": {"cell_A": [[4.32, 0.0, 0.0], [0.281, 6.002, 0.0], [0.0, 0.0, 48.0]], "symbols": "Ge Te Ge Te Ge Te Ge Te Ge Te Ge Te Ge Te Ge Te Ge Te Ge Te Ge Te Ti Ru Ti Ru Ti Ru Ti Ru Ti Ru Ti Ru Ti Ru Ti Ru Ti Ru Ti Ru Ti Ru Ti Ru", "substrate_atoms": 22, "positions_from_the_learned_potential_A": [[4.02, 0.07, 7.29], [4.1, 2.76, 7.02], [2.08, 2.94, 8.9], [2.08, 5.78, 9.1], [4.23, 0.08, 11.37], [4.14, 2.79, 11.29], [2.28, 2.99, 13.35], [2.13, 5.79, 13.35], [4.58, 5.99, 15.44], [4.15, 2.79, 15.44], [2.28, 2.99, 17.53], [2.13, 5.79, 17.53], [4.58, 5.99, 19.62], [4.15, 2.79, 19.62], [2.28, 2.99, 21.71], [2.13, 5.79, 21.71], [4.56, 5.96, 23.87], [4.19, 2.8, 23.84], [2.13, 2.96, 25.79], [2.12, 5.78, 25.97], [0.31, 5.86, 28.1], [4.24, 2.85, 27.91], [0.24, 2.84, 40.98], [2.47, 4.34, 40.8], [2.4, 2.85, 38.82], [0.31, 4.34, 38.76], [0.23, 2.84, 36.6], [2.47, 4.35, 36.58], [2.39, 2.84, 34.44], [0.31, 4.34, 34.42], [0.23, 2.84, 32.27], [2.47, 4.34, 32.23], [2.37, 2.84, 30.01], [0.33, 4.35, 30.13], [0.38, 5.85, 40.98], [2.32, 1.34, 40.8], [2.54, 5.85, 38.82], [0.16, 1.34, 38.76], [0.37, 5.85, 36.6], [2.33, 1.34, 36.58], [2.54, 5.84, 34.44], [0.17, 1.34, 34.42], [0.38, 5.84, 32.27], [2.33, 1.34, 32.23], [2.54, 5.84, 30.06], [0.19, 1.34, 30.14]], "relaxed_positions_A": [[4.02, 0.07, 7.29], [4.1, 2.76, 7.02], [2.08, 2.94, 8.9], [2.08, 5.78, 9.1], [4.23, 0.08, 11.37], [4.14, 2.79, 11.29], [2.28, 2.99, 13.35], [2.13, 5.79, 13.35], [4.58, 5.99, 15.44], [4.15, 2.79, 15.44], [2.28, 2.99, 17.53], [2.13, 5.79, 17.53], [4.58, 5.99, 19.62], [4.15, 2.79, 19.62], [2.28, 2.99, 21.71], [2.13, 5.79, 21.71], [4.56, 5.96, 23.87], [4.21, 2.79, 23.81], [2.19, 3.03, 25.76], [2.2, 5.8, 25.88], [0.32, 5.83, 28.13], [4.23, 2.84, 27.96], [0.19, 2.83, 41.02], [2.42, 4.33, 40.85], [2.35, 2.83, 38.87], [0.26, 4.33, 38.81], [0.19, 2.83, 36.65], [2.42, 4.33, 36.62], [2.35, 2.83, 34.47], [0.26, 4.33, 34.46], [0.18, 2.83, 32.3], [2.42, 4.33, 32.25], [2.33, 2.83, 30.02], [0.28, 4.34, 30.15], [0.33, 5.83, 41.02], [2.28, 1.33, 40.85], [2.49, 5.84, 38.87], [0.12, 1.33, 38.81], [0.33, 5.83, 36.65], [2.28, 1.33, 36.62], [2.49, 5.83, 34.48], [0.12, 1.33, 34.46], [0.34, 5.83, 32.34], [2.29, 1.33, 32.26], [2.5, 5.83, 30.11], [0.14, 1.31, 30.16]], "largest_force_eV_per_A": 0.026}, "notes_on_the_results": {"warnings": ["The comparison with measurements had no search of the whole zone, and took every spin–orbit shift from r²SCAN, so it doesn't test how the edges of GeTe are found here."]}, "run_times": ["structure search with the learned potential PET-MAD and D3 (46 atoms): 78 s on 16 vCPUs (Intel Xeon).", "r²SCAN+rVV10 potentials and edges of a bulk crystal in our DFT code (2 atoms): 11 s on 16 vCPUs (AMD EPYC).", "HSE06 band edges of a bulk crystal in our DFT code (2 atoms): 11 s on 16 vCPUs (AMD EPYC).", "r²SCAN+rVV10 relaxation of a slab in our DFT code, 3 runs (22 to 46 atoms): 47 to 263 s each on 16 vCPUs (AMD EPYC, Intel Xeon).", "r²SCAN+rVV10 single point of a slab in our DFT code, 3 runs (22 to 46 atoms): 24 to 150 s each on 16 vCPUs (AMD EPYC, Intel Xeon).", "HSE06 band edges of GeTe, at listed points and over the zone, in our DFT code (2 atoms): 11 s on 16 vCPUs (AMD EPYC).", "HSE06 band edges of GeTe over the zone, without and with spin–orbit coupling, each started from r²SCAN, in our DFT code (2 atoms): 110 s on 16 vCPUs (Intel Xeon)."]}